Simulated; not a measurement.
{"property": "nucleation of a metal on a surface: a small cluster", "metal": "Ti", "atoms": 2, "substrate": "Ru(0001), with a full layer of H in fcc hollows", "series": ["Ti clusters on Ru(0001), with a full layer of H in fcc hollows, by the number of atoms", "Clusters of 2 atoms on Ru(0001), with a full layer of H in fcc hollows, by the metal", "Clusters of 2 Ti atoms, by the substrate"], "slab": "The slab was cut from the bulk crystal, with 4 atomic layers. The lowest 2 are held at the bulk's places. Its cell has 80 atoms.", "method": "Plane-wave PAW DFT, with a dipole correction, a 3×3 k-mesh and 0.15 eV of Gaussian smearing, from which the energies are extrapolated to none. r²SCAN+rVV10 (cutoff 510 eV) chose the structures. RPBE (510 eV) and PBEsol (510 eV) relaxed those again wherever they give a value, with no wider search. All are on r²SCAN+rVV10's lattice. In the DFT code each final energy had a search for lower electronic states with collinear spins, which doesn't try every magnetic order. There is no spin–orbit, zero-point or thermal term, and no vibrations were calculated. The free atom is in each method's lowest state, which needn't be the real atom's.", "search": "The learned potentials PET-MAD-S v1.6.0 and PET-OMat-S v1.0.0 (with D3) and a third one relaxed 430 random, grown and altered starts, and any that split or came within 4.3 Å of its periodic image was dropped. r²SCAN+rVV10 at 450 eV on a 2×2 k-mesh shifted off Γ began to relax 8 of their low structures, and went on with 4, of which 2 had the full settings. A potential also chose some of the relaxations' steps, but every structure here ends on DFT's own forces (at most 0.06 eV/Å, or 0.08 in the other relaxed methods).", "definitions": "On the learned potentials most of this metal's clusters break bonds of this surface, so flat and heaped ones aren't compared. The energies are of the lowest structure that was met by relaxing clusters onto the surface, and include any reaction, so the binding against free atoms is only a lower bound. A positive binding is a gain.", "known_errors": "This method missed our own marks against measurements. In r²SCAN+rVV10, dimers' binding on metals had a median error of 47% (0.09 eV; always guessing the measured median gives 34%), too strong in 6 of 14, with the right sign in 10 of 11 changes over 0.1 eV. Lone atoms' binding, nearly all on metals, had a median error of 26% (0.53 eV; always guessing the measured median gives 15%), too strong in 21 of 26, with the right sign in 48 of 62 changes over 0.1 eV. Whether the flat cluster of six is the lower gave the observed wetting in 50 of 59 pairs, and wrongly said 'wets' in 9 and 'does not wet' in 0, while guessing that metals alone are wetted gets 50. No nitride, silica or passivated face was among these. A search of twice the effort from another seed, on 5 random pairs of this sort, ended over 0.1 eV lower for 3 of 10 structures and as much higher for 1 (by at most 0.6 eV, or 4% of that one's binding against free atoms).", "doubts": ["Some of these results are doubtful; see the notes after them."], "energies_eV": {"binding per atom, against lone adatoms": {"r²SCAN+rVV10": 0.43, "RPBE": 0.44, "PBEsol": 0.36}, "energy per atom over the bulk metal": {"r²SCAN+rVV10": -0.49, "RPBE": -0.3, "PBEsol": -0.28}, "binding per atom, against free atoms": {"r²SCAN+rVV10": 5.36, "RPBE": 5.12, "PBEsol": 6.11}}, "agreement_on_the_sign": {"binding per atom, against lone adatoms": "all 3 methods agree"}, "structures_in_r²SCAN+rVV10": {"surface_cell_ang": [[10.79, 0.0], [-5.39, 9.34]], "lowest": {"shape": "a line", "distances_between_neighbours_ang": [2.92], "each_atom's_nearest_in_the_slab_ang": ["H 1.91, H 1.97, H 2.19, Ru 2.23, Ru 2.43", "H 1.91, H 2.08, H 2.08, Ru 2.31, Ru 2.34"], "heights_over_the_clean_slab's_highest_atom_but_H_ang": [1.9, 1.84], "slab_bonds_parted": {"H–Ru": 5}, "largest_move_of_a_slab_atom_but_H_ang": 0.16, "bader_charge_e": 2.82, "atoms'_Hirshfeld_moments_muB": [0.0, 0.0], "moment_of_the_cell_muB": 0.0, "work_function_eV": 3.89, "binding_within_the_cluster_lifted_off_and_frozen_eV": 1.21, "binding_of_that_frozen_cluster_to_the_slab_eV": 9.51, "distance_to_its_periodic_image_ang": 7.9, "atoms_from_its_middle_ang": ["Ti -1.46 0.06 0.03", "Ti 1.46 -0.06 -0.03"], "nearest_slab_atoms_ang": ["H 0.02 0.04 1.23", "H -3.23 0.91 -0.06", "H 1.90 -1.97 -0.74", "H 3.43 0.16 -0.65", "H -0.91 -1.92 -0.74", "Ru -0.82 1.19 -1.79", "Ru 1.85 1.23 -1.90", "Ru 0.43 -1.21 -1.79", "Ru -2.25 -1.23 -1.87", "Ru 3.19 -1.18 -1.77", "H -0.86 2.69 -0.77", "H 1.85 2.67 -0.78", "Ru -3.51 1.13 -1.72", "H -3.53 -1.92 -0.79"]}}, "lone_adatom": {"binding_against_the_free_atom_eV": {"r²SCAN+rVV10": 4.93, "RPBE": 4.68, "PBEsol": 5.74}, "in_r²SCAN+rVV10": {"each_atom's_nearest_in_the_slab_ang": ["H 2.02, H 2.03, H 2.14, Ru 2.25, Ru 2.33"], "heights_over_the_clean_slab's_highest_atom_but_H_ang": [1.76], "slab_bonds_parted": {"H–Ru": 3}, "largest_move_of_a_slab_atom_but_H_ang": 0.19, "bader_charge_e": 1.35, "atoms'_Hirshfeld_moments_muB": [0.0], "moment_of_the_cell_muB": 0.0, "work_function_eV": 4.08}}, "free_atom's_unpaired_electrons": {"r²SCAN+rVV10": 4.0, "RPBE": 3.7, "PBEsol": 4.0}, "bulk_metal_cohesive_energy_eV": {"r²SCAN+rVV10": 4.88, "RPBE": 4.81, "PBEsol": 5.82}, "clean_slab_in_r²SCAN+rVV10": {"work_function_eV": 5.06}, "notes_on_the_results": {"doubts": ["On the learned potentials, bonds of the slab parted under 75% of the clusters of four that were let down on it. Such structures are many, so a lower one may well have been missed, for the lone adatom too."]}, "run_times": ["relaxations with a learned potential, and not DFT, 3 runs (81 to 82 atoms): 3 to 11 s each on one shared H100.", "search for a cluster's structures on the learned potential PET-MAD-S v1.6.0, 2 runs (81 to 82 atoms): 425 to 567 s each on 8 vCPUs (AMD EPYC, Intel Xeon).", "search for a cluster's structures on the learned potential PET-OMat-S v1.0.0, 2 runs (81 to 82 atoms): 99 to 513 s each on 8 vCPUs (AMD EPYC, Intel Xeon).", "r²SCAN+rVV10 points of a first look at a cluster, in the DFT code, 7 runs (81 to 82 atoms): 240 to 435 s each on 8 vCPUs (AMD EPYC, AMD EPYC 9755, Intel Xeon).", "r²SCAN+rVV10 points of a first look at a cluster (first steps chosen on PET-MAD-S v1.6.0, corrected to them), in the DFT code, 5 runs (81 to 82 atoms): 256 to 403 s each on 8 vCPUs (AMD EPYC, AMD EPYC 9755, Intel Xeon).", "r²SCAN+rVV10 points of a first look at a cluster (first steps chosen on PET-OMat-S v1.0.0, corrected to them), in the DFT code, 4 runs (81 to 82 atoms): 252 to 418 s each on 8 vCPUs (AMD EPYC, AMD EPYC 9755, Intel Xeon).", "r²SCAN+rVV10 points that relax a cluster (first steps chosen on PET-MAD-S v1.6.0, corrected to them), in the DFT code, 3 runs (81 to 82 atoms): 143 to 582 s each on 8 vCPUs (AMD EPYC, Intel Xeon).", "r²SCAN+rVV10 points that relax a cluster, with the search for lower states (first steps chosen on PET-OMat-S v1.0.0, corrected to them), in the DFT code, 2 runs (81 to 82 atoms): 790 to 1,605 s each on 16 vCPUs (AMD EPYC, Intel Xeon).", "r²SCAN+rVV10 points that relax a cluster, with the search for lower states (first steps chosen on PET-MAD-S v1.6.0, corrected to them), in the DFT code, 2 runs (81 to 82 atoms): 2,515 to 2,807 s each on 16 vCPUs (Intel Xeon).", "RPBE points that relax a cluster, with the search for lower states (first steps chosen on PET-MAD-S v1.6.0, corrected to them), in the DFT code, 2 runs (81 to 82 atoms): 534 to 1,047 s each on 16 vCPUs (Intel Xeon).", "PBEsol points that relax a cluster, with the search for lower states (first steps chosen on PET-MAD-S v1.6.0, corrected to them), in the DFT code, 2 runs (81 to 82 atoms): 965 to 2,274 s each on 16 vCPUs (AMD EPYC, Intel Xeon).", "r²SCAN+rVV10 single points of a cluster lifted off its slab, with the search for lower states, in the DFT code (2 atoms): 848 s on 8 vCPUs (Intel Xeon).", "r²SCAN+rVV10 relaxation of a clean slab (80 atoms): 507 s on 16 vCPUs (AMD EPYC).", "test of whether clusters break a slab's bonds, on the learned potential PET-MAD-S v1.6.0 (84 atoms): 276 s on 4 vCPUs (Intel Xeon).", "test of whether clusters break a slab's bonds, on the learned potential PET-OMat-S v1.0.0 (84 atoms): 136 s on 4 vCPUs (Intel Xeon).", "drawing of a cluster's random starts, 5 runs (81 to 83 atoms): 2 to 5 s each on 4 vCPUs (AMD EPYC, Intel Xeon).", "RPBE relaxation of a clean slab, 2 runs (80 atoms): 26 to 483 s each on 16 vCPUs (AMD EPYC).", "PBEsol relaxation of a clean slab, 2 runs (80 atoms): 29 to 568 s each on 16 vCPUs (AMD EPYC).", "r²SCAN+rVV10 single point of a clean slab, with the search for lower states, in the DFT code (80 atoms): 492 s on 16 vCPUs (AMD EPYC).", "r²SCAN+rVV10 states of a free atom in the DFT code (1 atoms): 75 s on 8 vCPUs (AMD EPYC).", "r²SCAN+rVV10 relaxation of a bulk metal in the DFT code (2 atoms): 17 s on 8 vCPUs (AMD EPYC).", "RPBE single point of a clean slab, with the search for lower states, in the DFT code (80 atoms): 256 s on 16 vCPUs (AMD EPYC).", "RPBE states of a free atom in the DFT code (1 atoms): 61 s on 8 vCPUs (AMD EPYC).", "RPBE relaxation of a bulk metal in the DFT code (2 atoms): 9 s on 8 vCPUs (AMD EPYC).", "PBEsol single point of a clean slab, with the search for lower states, in the DFT code (80 atoms): 253 s on 16 vCPUs (AMD EPYC).", "PBEsol states of a free atom in the DFT code (1 atoms): 69 s on 8 vCPUs (AMD EPYC).", "PBEsol relaxation of a bulk metal in the DFT code (2 atoms): 9 s on 8 vCPUs (AMD EPYC)."]}